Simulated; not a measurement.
{"property": "local vibrational modes of a defect", "host": "silicon", "formula": "Si", "defect": "Pt on a site of Si paired with an interstitial F", "symbol": "Pt_Si–F_i", "charge": "-1", "space_group_of_the_host": "Fd-3m", "series": ["Local modes of an interstitial F paired with another defect, in silicon", "Local modes of Pt_Si–F_i in silicon, by charge", "Local modes of Pt_Si–F_i(-1) across hosts"], "method": "Every value is calculated by DFT, and not measured, in the plane-wave PAW program VASP 6.6.1, and is in the meta-GGA r²SCAN unless it's under another method's name. The cell has 216 sites, on the lattice of r²SCAN in our DFT code, with one mean-value k-point, a cutoff of 500 eV and the PAW files F_GW_new, Pt_sv_GW and Si. Its charge has a uniform background, and its forces no correction for that. Each run began with a rough one in PBEsol, from neutral atoms, whose mismatch in charge can set off a BRMIX warning there. The form and spin that it starts from were the lowest at this charge in HSE06, in a search of many sites, shapes and spins in our DFT code, on an earlier build, in which this charge is stable for some Fermi levels. That leaves out states whose carrier spreads into the host's bands. Such a search misses a lower form in about 4% of cases. r²SCAN relaxed that start, and moved the light atom (F#1) by ±0.02 Å along three axes. The other force constants began as the perfect supercell's in r²SCAN, with guessed springs for new bonds. Those that a local mode needs were then calculated, by further moves along it, until at least 95% of it lay along calculated moves. That analysis is by our own code. To compare methods, r²SCAN, the screened hybrid HSE06 and the GGAs PBEsol and RPBE were each set to relax the defect in a cell of 64 sites with one k-point, and to move it there along the highest of those modes, up to three (only the highest of a degenerate set), allowing for a small change in their shape. All keep that one lattice. Each method's own would change its values. There is no dispersion term, spin–orbit coupling, temperature or zero-point expansion of the lattice.", "lab_check": "For modes of heavier atoms, r²SCAN passed a check against 45 measured lines in semiconductors, with none in an oxide. It found no mode for one. Its harmonic values of the rest were 2.0% off on average and 9% at worst, and its changes between defects in one host were 8% off, with the right sign in 269 of the 270 that were over 3%. HSE06 was about 2% off, and PBEsol and RPBE 3 to 4% too low. Over both H and heavier atoms, 45 isotope shifts were 4.6% off. Most of the measured lines were read in abstracts, reviews and tables, and no mode in a gap of the host's bands was among them.", "known_error": "In four defects in silicon, a 2×2×2 k-mesh changed the local modes in this cell by at most 1.3%. But it changed the two of H beside Pt by 6% and 25%, and H beside Ag didn't converge on it, so a defect with a deep level and a soft bond can be much further off. Harder PAW files at 950 eV changed 115 defects' modes by 0.5% on average and 7% at most. Moving every atom changed three defects' by at most 0.2%. A mode near a band's edge can count as local in one cell and not in another, and one can be missed if it's weakly localised, above all in a gap, or if it lies mostly on a displaced neighbour. Under 1,000 cm⁻¹ HSE06's values, which come from its forces, are now and then rough. ", "definitions": "A local mode here lies outside the perfect crystal's phonon bands (over 1% above their top, or in a gap and 2.5% clear of them), and has at least 30% of its kinetic energy on the light atoms and their neighbours. The defect's other atoms may have modes of their own, which are given apart, and only where they were calculated and lie over 2% above the bands. The point group is that of the atoms within about 3 Å of the defect, to 0.05 Å. Modes that it makes degenerate are given as one, at their mean, since the cell's shape and its k-points can split them, and can lower the point group too. Wavenumbers are harmonic unless they're called anharmonic, and are for each element's commonest isotope. Whether a mode shows in infrared absorption or Raman scattering isn't calculated. A light atom's force constants and own wavenumbers are with every other atom held, along its three principal axes, and aren't lines of a spectrum. Its quartiles are those of the wavenumbers among which its kinetic energy along that axis is shared once all atoms move. Inside the host's bands these are rough, since they rest mostly on the perfect crystal's force constants, and are no sharp lines. A small v is a vacancy.", "notes": ["The partly guessed force constants suggest a further mode above the host's bands, on the defect's other atoms. It wasn't calculated, and may be false."], "structure_in_r²SCAN": {"shape": "One Pt lies 0.32 Å from a 4-fold site of Si, with 5 Si at 2.33 to 2.52 Å. One F lies between the sites, with 1 Si at 1.64 Å. One Si lies between the sites, with 3 Si at 2.25 to 2.36 Å, 1 F at 2.40 Å and 1 Pt at 2.52 Å. A 4-fold site of Si is empty, 3.53 Å from the Pt, 1.29 Å from the F and 1.13 Å from the Si.", "point_group": "C1, but within 0.15 Å of Cs", "atoms_Å": {"F#1": "0.000 0.000 0.000", "Si#2": "-0.673 -1.316 -0.705", "Pt#3": "3.458 0.176 3.348", "Si#4": "1.678 0.591 1.618"}, "largest_force_left_eV/Å": 0.004}, "electrons_in_r²SCAN": {"net_spin_μB": 0, "least_gap_within_one_spin_at_the_k_point_eV": 0.58, "energies_of_other_net_spins_above_it_unrelaxed_with_64_sites_and_one_k_point_eV": {"2 μB": 0.54}}, "top_of_the_host's_phonon_bands_in_r²SCAN": "519 cm⁻¹, from the force constants of a perfect cell of 216 sites.", "local_modes": [{"r²SCAN_wavenumber_cm⁻¹": 759, "degeneracy": 1, "lies": "46% above the host's phonon bands", "motion": "It mainly stretches Si#2–F#1.", "shares_of_its_kinetic_energy": {"F#1": 0.59, "Si#2": 0.41}, "moves_for_a_longest_of_1": {"F#1": "0.44 0.77 0.46", "Si#2": "-0.26 -0.57 -0.28"}, "changes_of_bonds_with_those_moves": {"F#1–Si#2": 1.68}, "direction_of_F#1's_move": "15° from a ⟨111⟩ direction", "isotopes_in_r²SCAN": [{"change": "³⁰Si in place of ²⁸Si at Si#2", "wavenumber_cm⁻¹": 749, "shift_cm⁻¹": -10.3}], "by_method_with_64_sites_and_one_k_point_cm⁻¹": {"r²SCAN": 758, "HSE06": 764, "PBEsol": 709, "RPBE": 706}, "methods'_range_as_%_of_their_mean": 8.0}], "light_atoms_in_r²SCAN": [{"atom": "F#1", "neighbours_Å": {"Si#2": 1.638}, "principal_axes": [{"axis": "-0.46 -0.75 -0.47", "force_constant_eV/Å²": 25.6, "own_wavenumber_cm⁻¹": 605, "quartiles_cm⁻¹": [250, 760, 760]}, {"axis": "0.55 -0.66 0.51", "force_constant_eV/Å²": 2.75, "own_wavenumber_cm⁻¹": 198, "quartiles_cm⁻¹": [140, 180, 230]}, {"axis": "-0.70 -0.02 0.71", "force_constant_eV/Å²": 1.16, "own_wavenumber_cm⁻¹": 129, "quartiles_cm⁻¹": [70, 70, 160]}]}], "bonds_by_method_with_64_sites_and_one_k_point_Å": {"F#1–Si#2": {"r²SCAN": 1.639, "HSE06": 1.636, "PBEsol": 1.66, "RPBE": 1.666}}, "host_crystal": {"primitive_cell_Å": ["0.0000 2.7221 -2.7221", "-2.7221 -2.7221 0.0000", "0.0000 2.7221 2.7221"], "supercell_matrices": {"216 sites": [[-3, -6, -3], [-3, 0, 3], [-3, 0, -3]], "64 sites": [[-2, -4, -2], [-2, 0, 2], [-2, 0, -2]]}}, "run_times": ["r²SCAN relaxation, force constants and local modes, in VASP, in the main cell (217 atoms): 2,302 s on 32 vCPUs (AMD EPYC).", "r²SCAN relaxation and displacements, in VASP, in the small cell (65 atoms): 603 s on 16 vCPUs (AMD EPYC).", "HSE06 relaxation and displacements, in VASP, in the small cell (65 atoms): 659 s on 16 vCPUs (AMD EPYC).", "PBEsol relaxation and displacements, in VASP, in the small cell (65 atoms): 105 s on 16 vCPUs (AMD EPYC).", "RPBE relaxation and displacements, in VASP, in the small cell (65 atoms): 142 s on 16 vCPUs (Intel Xeon).", "r²SCAN single point at another spin, in VASP, in the small cell (65 atoms): 84 s on 16 vCPUs (Intel Xeon)."]}